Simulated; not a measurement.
{"formula": "Ti8RhPd3", "space_group": "P4/mmm", "property": "orbital make-up of the electronic states", "method": {"name": "r²SCAN, with Löwdin's projections of the states", "program": "our DFT code", "known_error": "In our tests on 61 crystals, our DFT code and VASP agreed within 0.05 eV on a centre and 1 point on a share nine times in ten, but another choice of orbitals often changes a share by 10 to 60% of itself, and typically moves a centre by 0.1 eV, or by 0.3 for an early metal's d and 0.7 for a metal's p."}, "notes": ["Our DFT code projects the states on free atoms' orbitals, made orthogonal by Löwdin's method, and our own script averages over energy, so counts and shares are approximate.", "A shell's centre is the mean energy of the middle 80% of its filled states, over all its element's atoms, and its marks are the means around their 10% and 90% points. Its count includes its share of the bonds, so a formally empty shell has one too.", "Energies are from the Fermi level, and states are counted down to −12 eV, or −17 for Ti 3d. A shell may have gaps between its marks, so its centre is a mean and needn't be a level. Weight in a distant band can pull a mark far out, and the centre too.", "Densities of states are of both spins, and are converged to about 5%, except beside narrow peaks and in dips. Those at the Fermi level are averaged over about 0.1 eV, so beside a steep edge they take in its tail.", "The rest of the states lies in shells that aren't named, such as most elements' outer s, or in no orbital, as between the atoms. Most metals' empty p shells aren't projected on, so their neighbours' counts and shares take in part of that weight."], "structure": {"cell": {"a": 3.084, "c": 19.877}, "sites": [["Ti", "2g", 0, 0, 0.1656], ["Ti", "2g", 0, 0, 0.3308], ["Ti", "2h", 0.5, 0.5, 0.0791], ["Ti", "2h", 0.5, 0.5, 0.4174], ["Rh", "1a", 0, 0, 0], ["Pd", "1b", 0, 0, 0.5], ["Pd", "2h", 0.5, 0.5, 0.2481]], "relaxed_in": "r²SCAN", "starting_structure": "a guess, made by putting other elements into another crystal's structure, and relaxing or resizing it with learned potentials"}, "values": {"filled_shells": {"Ti 3d": {"electrons_per_atom": 2.9, "centre_eV": -1.58, "lower_mark_eV": -4.2, "upper_mark_eV": -0.4}, "Rh 4d": {"electrons_per_atom": 8.3, "centre_eV": -3.42, "lower_mark_eV": -4.5, "upper_mark_eV": -1.9}, "Pd 4d": {"electrons_per_atom": 9.2, "centre_eV": -4.11, "lower_mark_eV": -5.0, "upper_mark_eV": -2.6}}, "states_at_the_fermi_level_per_eV_per_atom": 0.61, "mean_states_per_eV_per_atom_in_ranges_from_the_fermi_level": {"−1.5 to 0 eV": 1.06, "−0.3 to 0 eV": 0.61, "0 to 0.3 eV": 0.65, "0 to 1.5 eV": 1.36}, "shares_at_the_fermi_level_percent": {"Ti 3d": 66, "Pd 4d": 9, "Rh 4d": 5, "the rest": 19}, "states_at_the_fermi_level_per_eV_per_atom_of_its_element": {"Ti 3d": 0.6, "Rh 4d": 0.38, "Pd 4d": 0.23}}, "ground_state": {"method": "r²SCAN", "program": "our DFT code", "energy_above_hull_meV_per_atom": 4, "magnetic_order": "none"}, "notes_on_the_results": {"notes": ["Within 1.5 eV of the Fermi level the density of states, per eV and atom and averaged over about 0.1 eV, is highest (2.30) at −0.90 eV. It stays above half of that from −1.13 to −0.73 eV. Within 1.5 eV of the Fermi level it is lowest (0.60) at −0.10 eV."]}, "run_times": {"this_property": ["Our DFT code, r²SCAN single point with density of states (12 atoms, 432 k-points, 1,764-point k-mesh for the density of states): 29 s on 16 vCPUs (AMD EPYC)."]}}